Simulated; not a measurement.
{"series": "Adsorption of CHF3 on layered materials", "what_changes": "the material", "about": "These values are gathered from the members' own records, and the series may have further members that aren't given here. A pair of members is compared in the methods that have both. The methods disagree on it if two put it in opposite orders, each by more than any stated margin, and it's otherwise too close to tell if one is within that margin. Signs are counted likewise. A percentage is null where the mean size is within the margin. Agreement between methods doesn't show that they're right.", "quantities": [{"quantity": "adsorption energy, in eV", "methods_and_checks": ["Plane-wave PAW DFT, with one adsorbate in a periodic slab's cell. A learned potential proposed the poses, r²SCAN+rVV10 relaxed the best, and the other functionals took its lowest structure, which they relaxed again on metals and left as it was elsewhere, so another form may be lower in them. Each value is for the lowest structure found in which the adsorbate stays whole, counted from the clean slab and the free adsorbate, and is negative for binding. A member that reacted in every start, or in effect in its lowest structure, is missing. Reactions weren't searched for and no barrier was calculated, so a member with no remark on a lower product may be only metastable too. Members can also differ in their cell, as each one's coverage shows, and unlike surfaces in their slab's thickness and in how fully they're ended."], "members": [{"member": "a free sheet of graphene", "note": "0.8 per nm²; no bond to the surface; its class is unchecked against measurements", "r²SCAN+rVV10": -0.22, "rev-vdW-DF2": -0.18, "RPBE-D3": -0.15}, {"member": "a free monolayer of h-BN", "note": "0.7 per nm²; no bond to the surface; its class is unchecked against measurements", "r²SCAN+rVV10": -0.21, "rev-vdW-DF2": -0.17, "RPBE-D3": -0.15, "HSE06-D3": -0.16, "ωB97M-V": -0.22}, {"member": "a free monolayer of MoS₂", "note": "0.7 per nm²; no bond to the surface; its class is unchecked against measurements", "r²SCAN+rVV10": -0.19, "rev-vdW-DF2": -0.16, "RPBE-D3": -0.16, "HSE06-D3": -0.19, "ωB97M-V": -0.2}, {"member": "a free monolayer of WS₂", "note": "0.7 per nm²; no bond to the surface; its class is unchecked against measurements", "r²SCAN+rVV10": -0.19, "rev-vdW-DF2": -0.16, "RPBE-D3": -0.16, "HSE06-D3": -0.21, "ωB97M-V": -0.21}, {"member": "a free monolayer of WSe₂", "note": "0.7 per nm²; no bond to the surface; its class is unchecked against measurements", "r²SCAN+rVV10": -0.19, "rev-vdW-DF2": -0.15, "RPBE-D3": -0.17, "HSE06-D3": -0.21, "ωB97M-V": -0.2}], "agreement": {"margin": 0.05, "all methods": {"on_each_member's_sign": {"agree": 5, "disagree": 0}, "on_each_pair's_order": {"agree": 0, "disagree": 0, "too_close_to_tell": 10}}, "rev-vdW-DF2 against r²SCAN+rVV10": {"on_each_member's_sign": {"agree": 5, "disagree": 0}, "on_each_pair's_order": {"agree": 0, "disagree": 0, "too_close_to_tell": 10}, "mean_difference": 0.036, "mean_absolute_difference_as_percent_of_the_mean_size": 18.0, "mean_absolute_difference_in_changes_between_members_as_percent_of_their_mean_size": null}, "RPBE-D3 against r²SCAN+rVV10": {"on_each_member's_sign": {"agree": 5, "disagree": 0}, "on_each_pair's_order": {"agree": 0, "disagree": 0, "too_close_to_tell": 10}, "mean_difference": 0.042, "mean_absolute_difference_as_percent_of_the_mean_size": 21.0, "mean_absolute_difference_in_changes_between_members_as_percent_of_their_mean_size": null}, "HSE06-D3 against r²SCAN+rVV10": {"on_each_member's_sign": {"agree": 4, "disagree": 0}, "on_each_pair's_order": {"agree": 0, "disagree": 0, "too_close_to_tell": 6}, "mean_difference": 0.0025, "mean_absolute_difference_as_percent_of_the_mean_size": 11.5, "mean_absolute_difference_in_changes_between_members_as_percent_of_their_mean_size": null}, "ωB97M-V against r²SCAN+rVV10": {"on_each_member's_sign": {"agree": 4, "disagree": 0}, "on_each_pair's_order": {"agree": 0, "disagree": 0, "too_close_to_tell": 6}, "mean_difference": -0.0125, "mean_absolute_difference_as_percent_of_the_mean_size": 6.4, "mean_absolute_difference_in_changes_between_members_as_percent_of_their_mean_size": null}}}]}